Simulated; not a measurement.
{"material": "P-3m1 Nd₂O₂Se(01-11) on Fm-3m CsH(100)", "family": "junctions of semiconductors and insulators", "design": {"substrate": "CsH", "film": "Nd2O2Se", "fit": 1}, "method": "One abrupt interface between two stoichiometric slabs in vacuum, at 0 K, with the film strained to the substrate. Indices are on the axes of each space group's standard setting. Each crystal was relaxed beforehand in r²SCAN+rVV10 in VASP. The learned potential PET-MAD ranked its faces and endings, and with D3 chose the arrangement, and but for magnetic metals and some other magnets set the film's thinning and inner displacements and each slab's far face, which DFT holds as they are. r²SCAN+rVV10 in our DFT code (PAW, 480 eV, dipole correction) relaxed up to 6 Å on each side of the interface, and the same atoms of each slab alone, for up to three pairs of endings. The values are those of the pair with the highest work of separation less the cost of its two cuts, which is the potential's less what the bare slabs gain in DFT. Band edges are those of the unstrained bulk crystals in HSE06, plus any spin–orbit shift from r²SCAN in VASP, lined up by the atoms' potentials in each slab's middle, and followed to the interface along any field there.", "check_against_measurements": {"summary": "The valence offsets were compared with published measurements on 103 pairs, whatever face was measured, and the conduction offsets on 40, many of them derived from measured gaps. They were 0.91 and 0.93 eV off (root mean square). Half of the valence offsets were within 0.38 eV, but 19 missed by over 1 eV, and the worst by 3.9 eV. Sorted afterwards, those with a face that is said to be made neutral by a partly filled plane, or with a warning of a field, did no better than predicting no change, and those with a gap of over 6 eV were about 1.2 eV off. The work and the dipole are unchecked. About a fifth of the library was added after this comparison: most of its magnets, ordered alloys and semimetals, every crystal of over 24 atoms, and those with Pr, Nd or a noble gas.", "properties": {"valence offset": {"bar": "missed, with a mean error in a change of 0.92 eV, against a bar of 0.35 and 1.76 for predicting no change", "least_change_taken_as_resolved": "0.95 eV"}, "conduction offset": {"bar": "missed, with a mean error in a change of 0.70 eV, against a bar of 0.35 and 1.42 for predicting no change", "least_change_taken_as_resolved": "0.95 eV"}}}, "known_limit": "Our DFT code often warns that a k-mesh, which is shifted off Γ, lacks the crystal's symmetry. For 107 bulk crystals with that warning, the HSE06 gaps were within 0.1 eV of VASP's. Its effect on the slabs is untested.", "warnings": ["The 4f electrons of Nd are held in the core, as for a trivalent atom, by pslibrary's PAW files with an added f projector that was set by agreement with VASP.", "In real Nd₂O₂Se, 4f levels can lie inside this gap, which may then be narrower, and neither code has them.", "Nothing tests how far the two crystals would react in time, or whether this interface could be grown. Other faces, endings or oxygen contents can give very different values."], "caution": "Some of these results are doubtful; see the notes after them.", "substrate": {"formula": "CsH", "space_group": "Fm-3m", "lattice_lengths_A": [6.315, 6.315, 6.315], "face": "(100)", "cells_in_the_ending": 1, "outer_planes_before_relaxing": "CsH, CsH at 3.2 Å", "on_the_relaxed_bare_face": "each element's outermost atom lies at a depth of 0.0 Å for Cs and 0.1 Å for H", "hse06_gap_eV": 3.22, "r2scan_rvv10_gap_without_spin_orbit_coupling_eV": 2.56, "spin_orbit_coupling_included": true, "bare_ionisation_energy_eV": 3.6, "bare_electron_affinity_eV": 0.38}, "film": {"formula": "Nd2O2Se", "space_group": "P-3m1", "lattice_lengths_A": [3.991, 3.991, 7.023], "face": "(01-11)", "cells_in_the_ending": 1, "outer_planes_before_relaxing": "O, Nd₂Se at 0.9 Å, O at 1.8 Å", "on_the_relaxed_bare_face": "each element's outermost atom lies at a depth of 0.0 Å for O, 0.5 Å for Se and 0.6 Å for Nd", "note": "The lattice lengths are the unstrained crystal's, and the bare levels the strained film's.", "hse06_gap_eV": 2.98, "r2scan_rvv10_gap_without_spin_orbit_coupling_eV": 2.46, "spin_orbit_coupling_included": true, "bare_ionisation_energy_eV": 5.19, "bare_electron_affinity_eV": 2.21}, "fit": "5 cells of Nd₂O₂Se(01-11) on 8 of CsH(100), with [10-1-1] along [01-3], in 159.5 Å² and 246 atoms; the film is strained by +2.1% and +0.1% in the plane and −0.5% along its normal", "values": {"valence_offset_eV": 0.09, "conduction_offset_eV": -0.15, "work_of_separation_J_per_m2": 0.35, "shortest_distance_across_A": 2.46, "interface_dipole_eV": 1.68, "alignment": "between types I and II, as the two valence edges are nearly level"}, "standard_errors": {}, "definitions": {"valence_offset_eV": "The film's valence edge less the substrate's.", "conduction_offset_eV": "The film's conduction edge less the substrate's.", "work_of_separation_J_per_m2": "The energy to part the interface into two relaxed slabs, with the film still strained.", "shortest_distance_across_A": "The shortest distance between an atom of the substrate and one of the film.", "interface_dipole_eV": "How far joining raises the film's levels against the substrate's, from where a common vacuum level puts them."}, "search": ["the learned potential PET-MAD, with D3's dispersion, relaxed 32 placings, and has a work of separation of 0.41 J/m² for this one", "CsH ends, before relaxing and in one cell of its face, in CsH, CsH at 3.2 Å", "Nd₂O₂Se ends, before relaxing and in one cell of its face, in O, Nd₂Se at 0.9 Å, O at 1.8 Å", "the potential has no spin, and was given La in place of Nd"], "other_endings": [], "bonding": "shortest distance across 2.46 Å (Nd–H, the film's atom first); contacts within 1.17 times their covalent radii and 0.7 Å of both atoms' shortest: Nd–H 2.5 per nm² at 2.46–2.54 Å, O–Cs 2.5 per nm² at 2.92–3.42 Å, Se–Cs 3.8 per nm² at 3.47–4.07 Å, Nd–Cs 2.5 per nm² at 3.68–4.10 Å", "structure": {"cell_A": [[4.465, 8.93, 0.0], [-13.395, 8.93, 0.0], [0.0, 0.0, 50.4]], "symbols": "Cs H Cs H Cs H Cs H Cs H Cs H Cs H Cs H Cs H Cs H Cs H Cs H Cs H Cs H Cs H Cs H Cs H Cs H Cs H Cs H Cs H Cs H Cs H Cs H Cs H Cs H Cs H Cs H Cs H Cs H Cs H Cs H Cs H Cs H Cs H Cs H Cs H Cs H Cs H Cs H Cs H Cs H Cs H Cs H Cs H Cs H Cs H Cs H O Nd Se Nd O O Nd Se Nd O O Nd Se Nd O O Nd Se Nd O O Nd Se Nd O O Nd Se Nd O O Nd Se Nd O O Nd Se Nd O O Nd Se Nd O O Nd Se Nd O O Nd Se Nd O O Nd Se Nd O O Nd Se Nd O O Nd Se Nd O O Nd Se Nd O O Nd Se Nd O O Nd Se Nd O O Nd Se Nd O O Nd Se Nd O O Nd Se Nd O O Nd Se Nd O O Nd Se Nd O O Nd Se Nd O O Nd Se Nd O O Nd Se Nd O O Nd Se Nd O O Nd Se Nd O O Nd Se Nd O O Nd Se Nd O O Nd Se Nd O", "substrate_atoms": 96, "positions_from_the_learned_potential_A": [[-6.7, 11.16, 7.27], [-8.94, 13.39, 7.33], [-8.92, 8.94, 10.42], [-6.71, 11.16, 10.41], [-6.7, 11.16, 13.59], [-8.93, 8.93, 13.59], [-8.93, 8.93, 16.74], [-6.7, 11.16, 16.74], [-6.76, 11.22, 20.05], [-8.97, 9.0, 19.98], [-8.95, 8.93, 23.24], [-7.17, 11.5, 23.78], [-6.7, 15.63, 7.27], [4.46, 8.92, 7.33], [-8.92, 13.4, 10.42], [-6.71, 15.63, 10.41], [-6.7, 15.63, 13.59], [-8.93, 13.4, 13.59], [-8.93, 13.4, 16.74], [-6.7, 15.63, 16.74], [-6.7, 15.63, 19.77], [-9.07, 13.4, 19.91], [-9.2, 13.57, 23.13], [-6.66, 15.49, 22.62], [-2.23, 6.7, 7.27], [-4.47, 8.92, 7.33], [-4.45, 4.47, 10.42], [-2.24, 6.7, 10.41], [-2.23, 6.7, 13.59], [-4.47, 4.47, 13.59], [-4.47, 4.47, 16.74], [-2.23, 6.7, 16.74], [-2.29, 6.79, 19.76], [-4.48, 4.5, 19.96], [-4.71, 4.88, 23.14], [-2.11, 6.62, 22.58], [-2.23, 11.16, 7.27], [-4.47, 13.39, 7.33], [-4.45, 8.94, 10.42], [-2.24, 11.16, 10.41], [-2.23, 11.16, 13.59], [-4.47, 8.93, 13.59], [-4.47, 8.93, 16.74], [-2.23, 11.16, 16.74], [-2.23, 11.18, 19.9], [-4.56, 9.03, 19.96], [-4.1, 9.04, 23.21], [-2.04, 11.31, 22.93], [-6.7, 6.7, 7.27], [-8.94, 8.92, 7.33], [-4.45, 13.4, 10.42], [-6.71, 6.7, 10.41], [-6.7, 6.7, 13.59], [-4.47, 13.4, 13.59], [-4.47, 13.4, 16.74], [-6.7, 6.7, 16.74], [-6.76, 6.76, 20.01], [-4.5, 13.37, 19.99], [-4.69, 13.32, 23.3], [-6.53, 7.18, 23.15], [-11.16, 11.16, 7.27], [-0.01, 4.46, 7.33], [-13.38, 8.94, 10.42], [-11.17, 11.16, 10.41], [-11.16, 11.16, 13.59], [0.0, 0.0, 13.59], [0.0, 0.0, 16.74], [-11.16, 11.16, 16.74], [-11.23, 11.15, 19.96], [4.31, 8.91, 19.89], [-12.92, 8.92, 23.03], [-11.18, 11.29, 23.22], [2.23, 6.7, 7.27], [-0.01, 8.92, 7.33], [0.01, 4.47, 10.42], [2.22, 6.7, 10.41], [2.23, 6.7, 13.59], [0.0, 4.47, 13.59], [0.0, 4.47, 16.74], [2.23, 6.7, 16.74], [2.14, 6.65, 19.74], [-0.04, 4.43, 19.93], [-0.51, 4.08, 23.27], [1.54, 4.96, 25.18], [-2.23, 2.23, 7.27], [-4.47, 4.46, 7.33], [0.01, 8.94, 10.42], [-2.24, 2.23, 10.41], [-2.23, 2.23, 13.59], [0.0, 8.93, 13.59], [0.0, 8.93, 16.74], [-2.23, 2.23, 16.74], [-2.28, 2.27, 19.9], [0.08, 8.94, 20.04], [-0.11, 8.96, 23.3], [2.5, 10.23, 23.91], [-1.51, 12.27, 43.13], [-1.58, 10.0, 42.57], [-1.1, 3.55, 42.6], [-4.1, 4.28, 42.19], [0.34, 10.96, 41.4], [-2.05, 9.77, 40.21], [-3.92, 11.08, 39.44], [-3.35, 4.66, 39.27], [-0.12, 10.73, 39.09], [-1.99, 12.03, 38.31], [-4.36, 10.87, 37.02], [-2.67, 5.06, 36.25], [0.59, 11.1, 36.12], [-2.4, 11.78, 35.99], [-2.49, 9.54, 35.23], [-3.07, 4.81, 33.93], [-3.16, 2.58, 33.17], [-1.69, 12.19, 33.04], [-2.9, 9.3, 32.9], [-1.21, 3.49, 32.14], [0.93, 11.25, 30.79], [-5.41, 3.62, 30.12], [-2.2, 9.7, 29.88], [-1.59, 3.28, 29.72], [-3.5, 4.61, 29.0], [-1.41, 12.29, 27.83], [-1.46, 10.06, 26.98], [-2.66, 7.22, 26.33], [-3.96, 4.32, 26.73], [0.35, 11.06, 25.96], [-7.76, 6.91, 43.13], [-3.37, 13.57, 42.57], [-2.88, 7.12, 42.6], [-5.88, 7.85, 42.19], [-5.91, 5.6, 41.4], [-3.83, 13.34, 40.21], [-5.71, 14.65, 39.44], [-5.14, 8.23, 39.27], [-6.37, 5.37, 39.09], [-8.24, 6.67, 38.31], [-6.14, 14.44, 37.02], [-4.45, 8.63, 36.25], [-5.66, 5.74, 36.12], [-8.65, 6.42, 35.99], [-4.28, 13.12, 35.23], [-4.86, 8.39, 33.93], [-4.95, 6.15, 33.17], [-7.94, 6.83, 33.04], [-4.68, 12.87, 32.9], [-2.99, 7.06, 32.14], [-5.32, 5.93, 30.8], [-7.19, 7.21, 30.07], [-3.97, 13.28, 29.91], [-3.4, 6.88, 29.72], [-5.28, 8.15, 28.88], [-7.65, 6.93, 27.76], [-3.24, 13.6, 27.05], [-4.44, 10.79, 26.45], [-5.81, 7.84, 26.54], [-5.83, 5.55, 26.01], [-9.55, 10.48, 43.13], [-9.62, 8.21, 42.57], [-4.67, 10.69, 42.6], [-7.67, 11.42, 42.19], [-7.7, 9.18, 41.4], [-10.08, 7.99, 40.21], [-11.96, 9.29, 39.44], [-6.92, 11.81, 39.27], [-8.16, 8.94, 39.09], [-10.03, 10.24, 38.31], [-12.39, 9.08, 37.02], [-6.24, 12.2, 36.25], [-7.44, 9.32, 36.12], [-10.43, 9.99, 35.99], [-10.53, 7.76, 35.23], [-6.64, 11.96, 33.93], [-6.74, 9.72, 33.17], [-9.73, 10.41, 33.04], [-10.93, 7.51, 32.9], [-4.78, 10.63, 32.14], [-7.1, 9.5, 30.76], [-8.98, 10.81, 29.98], [-10.21, 7.93, 29.9], [-5.2, 10.43, 29.68], [-7.03, 11.75, 28.88], [-9.44, 10.58, 27.65], [-9.51, 8.3, 27.05], [-6.18, 14.41, 26.46], [-7.49, 11.47, 26.43], [-7.64, 9.14, 25.97], [2.06, 5.12, 43.13], [-11.41, 11.79, 42.57], [-6.46, 14.26, 42.6], [-9.45, 14.99, 42.19], [-9.48, 12.75, 41.4], [-11.87, 11.56, 40.21], [-0.35, 3.93, 39.44], [-8.71, 15.38, 39.27], [-9.94, 12.52, 39.09], [1.58, 4.88, 38.31], [-0.78, 3.72, 37.02], [-8.02, 15.77, 36.25], [-9.23, 12.89, 36.12], [1.18, 4.64, 35.99], [1.08, 2.4, 35.23], [-8.43, 15.53, 33.93], [-8.52, 13.29, 33.17], [1.88, 5.05, 33.04], [0.68, 2.15, 32.9], [-6.56, 14.21, 32.14], [-8.87, 13.06, 30.77], [2.63, 5.42, 30.07], [-11.99, 11.5, 29.82], [-6.97, 14.0, 29.7], [-8.81, 15.33, 28.95], [2.22, 5.21, 27.78], [-11.25, 11.97, 26.73], [-12.44, 9.06, 26.51], [-9.3, 15.12, 26.64], [-9.26, 12.88, 25.99], [0.28, 8.7, 43.13], [0.2, 6.43, 42.57], [-12.71, 8.9, 42.6], [2.16, 9.63, 42.19], [2.13, 7.39, 41.4], [-0.26, 6.2, 40.21], [-2.14, 7.5, 39.44], [-1.57, 1.09, 39.27], [1.66, 7.16, 39.09], [-0.21, 8.45, 38.31], [-2.57, 7.3, 37.02], [-0.88, 1.49, 36.25], [2.38, 7.53, 36.12], [-0.61, 8.21, 35.99], [-0.71, 5.97, 35.23], [-1.28, 1.24, 33.93], [3.09, 7.93, 33.17], [0.09, 8.62, 33.04], [-1.11, 5.73, 32.9], [-12.82, 8.85, 32.14], [2.72, 7.71, 30.79], [0.85, 8.98, 30.0], [-0.4, 6.14, 29.84], [-8.76, 17.61, 29.71], [2.77, 9.94, 28.92], [0.37, 8.76, 27.67], [0.43, 6.46, 26.87], [-0.94, 3.67, 26.7], [2.3, 9.79, 26.46], [2.31, 7.53, 25.99]], "relaxed_positions_A": [[-6.7, 11.16, 7.27], [-8.94, 13.39, 7.33], [-8.92, 8.94, 10.42], [-6.71, 11.16, 10.41], [-6.7, 11.16, 13.59], [-8.93, 8.93, 13.59], [-8.93, 8.93, 16.74], [-6.7, 11.16, 16.74], [-6.76, 11.22, 20.03], [-8.94, 9.01, 19.92], [-8.9, 8.95, 23.19], [-7.16, 11.51, 23.93], [-6.7, 15.63, 7.27], [4.46, 8.92, 7.33], [-8.92, 13.4, 10.42], [-6.71, 15.63, 10.41], [-6.7, 15.63, 13.59], [-8.93, 13.4, 13.59], [-8.93, 13.4, 16.74], [-6.7, 15.63, 16.74], [-6.7, 15.63, 19.81], [-9.04, 13.4, 19.89], [-9.22, 13.52, 23.15], [-6.67, 15.51, 22.68], [-2.23, 6.7, 7.27], [-4.47, 8.92, 7.33], [-4.45, 4.47, 10.42], [-2.24, 6.7, 10.41], [-2.23, 6.7, 13.59], [-4.47, 4.47, 13.59], [-4.47, 4.47, 16.74], [-2.23, 6.7, 16.74], [-2.27, 6.76, 19.81], [-4.48, 4.5, 19.94], [-4.71, 4.84, 23.15], [-2.1, 6.62, 22.67], [-2.23, 11.16, 7.27], [-4.47, 13.39, 7.33], [-4.45, 8.94, 10.42], [-2.24, 11.16, 10.41], [-2.23, 11.16, 13.59], [-4.47, 8.93, 13.59], [-4.47, 8.93, 16.74], [-2.23, 11.16, 16.74], [-2.24, 11.2, 19.9], [-4.53, 9.03, 19.95], [-4.12, 9.03, 23.21], [-2.1, 11.31, 22.92], [-6.7, 6.7, 7.27], [-8.94, 8.92, 7.33], [-4.45, 13.4, 10.42], [-6.71, 6.7, 10.41], [-6.7, 6.7, 13.59], [-4.47, 13.4, 13.59], [-4.47, 13.4, 16.74], [-6.7, 6.7, 16.74], [-6.76, 6.75, 20.01], [-4.51, 13.37, 19.95], [-4.71, 13.34, 23.3], [-6.54, 7.12, 23.12], [-11.16, 11.16, 7.27], [-0.01, 4.46, 7.33], [-13.38, 8.94, 10.42], [-11.17, 11.16, 10.41], [-11.16, 11.16, 13.59], [0.0, 0.0, 13.59], [0.0, 0.0, 16.74], [-11.16, 11.16, 16.74], [-11.2, 11.14, 19.97], [4.34, 8.93, 19.9], [-12.95, 8.88, 23.08], [-11.17, 11.23, 23.2], [2.23, 6.7, 7.27], [-0.01, 8.92, 7.33], [0.01, 4.47, 10.42], [2.22, 6.7, 10.41], [2.23, 6.7, 13.59], [0.0, 4.47, 13.59], [0.0, 4.47, 16.74], [2.23, 6.7, 16.74], [2.15, 6.67, 19.8], [-0.01, 4.42, 19.9], [-0.48, 3.99, 23.26], [1.45, 4.91, 25.21], [-2.23, 2.23, 7.27], [-4.47, 4.46, 7.33], [0.01, 8.94, 10.42], [-2.24, 2.23, 10.41], [-2.23, 2.23, 13.59], [0.0, 8.93, 13.59], [0.0, 8.93, 16.74], [-2.23, 2.23, 16.74], [-2.28, 2.27, 19.89], [0.07, 8.96, 20.0], [-0.13, 8.99, 23.28], [2.5, 10.17, 24.02], [-1.48, 12.27, 42.97], [-1.56, 10.0, 42.41], [-1.07, 3.55, 42.44], [-4.07, 4.28, 42.03], [0.36, 10.97, 41.24], [-2.02, 9.78, 40.05], [-3.9, 11.08, 39.28], [-3.33, 4.67, 39.11], [-0.1, 10.73, 38.93], [-1.97, 12.03, 38.15], [-4.33, 10.87, 36.86], [-2.64, 5.06, 36.09], [0.62, 11.11, 35.96], [-2.37, 11.78, 35.83], [-2.47, 9.55, 35.07], [-3.04, 4.82, 33.77], [-3.14, 2.58, 33.01], [-1.67, 12.2, 32.88], [-2.87, 9.3, 32.74], [-1.18, 3.49, 31.98], [0.93, 11.25, 30.69], [-5.38, 3.64, 30.03], [-2.18, 9.7, 29.82], [-1.6, 3.27, 29.63], [-3.48, 4.61, 28.95], [-1.42, 12.3, 27.8], [-1.45, 10.06, 27.0], [-2.66, 7.24, 26.39], [-3.99, 4.3, 26.72], [0.34, 11.05, 25.97], [-7.73, 6.91, 42.97], [-3.34, 13.58, 42.41], [-2.86, 7.12, 42.44], [-5.86, 7.85, 42.03], [-5.89, 5.61, 41.24], [-3.81, 13.35, 40.05], [-5.69, 14.65, 39.28], [-5.11, 8.24, 39.11], [-6.35, 5.38, 38.93], [-8.22, 6.67, 38.15], [-6.12, 14.44, 36.86], [-4.43, 8.63, 36.09], [-5.63, 5.75, 35.96], [-8.62, 6.43, 35.83], [-4.25, 13.12, 35.07], [-4.83, 8.39, 33.77], [-4.93, 6.15, 33.01], [-7.92, 6.84, 32.88], [-4.66, 12.87, 32.74], [-2.97, 7.07, 31.98], [-5.32, 5.93, 30.7], [-7.16, 7.23, 29.99], [-3.95, 13.28, 29.85], [-3.39, 6.87, 29.63], [-5.26, 8.17, 28.85], [-7.66, 6.93, 27.75], [-3.22, 13.62, 27.05], [-4.42, 10.8, 26.47], [-5.83, 7.84, 26.58], [-5.82, 5.58, 26.03], [-9.52, 10.49, 42.97], [-9.59, 8.22, 42.41], [-4.65, 10.69, 42.44], [-7.64, 11.43, 42.03], [-7.67, 9.18, 41.24], [-10.06, 7.99, 40.05], [-11.94, 9.29, 39.28], [-6.9, 11.81, 39.11], [-8.13, 8.95, 38.93], [-10.0, 10.24, 38.15], [-12.37, 9.09, 36.86], [-6.21, 12.21, 36.09], [-7.42, 9.32, 35.96], [-10.41, 10.0, 35.83], [-10.5, 7.76, 35.07], [-6.62, 11.96, 33.77], [-6.71, 9.72, 33.01], [-9.7, 10.41, 32.88], [-10.91, 7.52, 32.74], [-4.75, 10.64, 31.98], [-7.11, 9.5, 30.67], [-8.96, 10.83, 29.9], [-10.19, 7.94, 29.84], [-5.2, 10.43, 29.6], [-7.01, 11.75, 28.84], [-9.44, 10.59, 27.63], [-9.5, 8.31, 27.05], [-6.16, 14.42, 26.5], [-7.52, 11.46, 26.45], [-7.64, 9.15, 25.98], [2.09, 5.13, 42.97], [-11.38, 11.79, 42.41], [-6.43, 14.27, 42.44], [-9.43, 15.0, 42.03], [-9.46, 12.75, 41.24], [-11.84, 11.56, 40.05], [-0.33, 3.93, 39.28], [-8.68, 15.38, 39.11], [-9.92, 12.52, 38.93], [1.61, 4.89, 38.15], [-0.76, 3.73, 36.86], [-8.0, 15.78, 36.09], [-9.2, 12.89, 35.96], [1.2, 4.64, 35.83], [1.11, 2.4, 35.07], [-8.4, 15.53, 33.77], [-8.5, 13.3, 33.01], [1.91, 5.05, 32.88], [0.7, 2.16, 32.74], [-6.54, 14.21, 31.98], [-8.88, 13.06, 30.68], [2.66, 5.43, 30.0], [-11.98, 11.51, 29.76], [-6.96, 14.0, 29.62], [-8.79, 15.34, 28.92], [2.22, 5.22, 27.77], [-11.25, 12.01, 26.77], [-12.42, 9.06, 26.54], [-9.3, 15.12, 26.67], [-9.26, 12.9, 26.0], [0.3, 8.7, 42.97], [0.23, 6.43, 42.41], [-12.68, 8.91, 42.44], [2.18, 9.64, 42.03], [2.15, 7.39, 41.24], [-0.23, 6.2, 40.05], [-2.11, 7.51, 39.28], [-1.54, 1.09, 39.11], [1.69, 7.16, 38.93], [-0.18, 8.46, 38.15], [-2.54, 7.3, 36.86], [-0.85, 1.49, 36.09], [2.41, 7.53, 35.96], [-0.58, 8.21, 35.83], [-0.68, 5.98, 35.07], [-1.26, 1.25, 33.77], [3.11, 7.94, 33.01], [0.12, 8.62, 32.88], [-1.08, 5.73, 32.74], [-12.79, 8.85, 31.98], [2.72, 7.71, 30.69], [0.88, 8.99, 29.92], [-0.38, 6.14, 29.78], [-8.76, 17.61, 29.62], [2.79, 9.95, 28.87], [0.37, 8.75, 27.64], [0.46, 6.44, 26.86], [-0.98, 3.66, 26.67], [2.26, 9.77, 26.47], [2.33, 7.52, 26.0]], "largest_force_eV_per_A": 0.045}, "notes_on_the_results": {"warnings": ["The joined cell has rearranged, moving an atom of H in CsH by 2.9 Å, and another search could end elsewhere.", "The crystals have begun to react or mix, and the values include that. These atoms have lost at least half of their shortest bonds to their own crystal, and are bonded to the other: 1 H of CsH (from Cs to Nd)."]}, "run_times": ["structure search with the learned potential PET-MAD and D3 (246 atoms): 285 s on 16 vCPUs (AMD EPYC).", "r²SCAN+rVV10 potentials and edges of a bulk crystal in our DFT code, 2 runs (2 to 5 atoms): 3 to 5 s each on 16 vCPUs (AMD EPYC).", "HSE06 band edges of a bulk crystal in our DFT code (2 atoms): 4 s on 16 vCPUs (AMD EPYC).", "HSE06 band edges of a bulk crystal in our DFT code (5 atoms): 28 s on 16 vCPUs (AMD EPYC).", "r²SCAN+rVV10 relaxation of a slab in our DFT code, 3 runs (96 to 246 atoms): 69 to 1,110 s each on 16 vCPUs (AMD EPYC, Intel Xeon).", "r²SCAN+rVV10 single point of a slab in our DFT code, 3 runs (96 to 246 atoms): 31 to 493 s each on 16 vCPUs (AMD EPYC, Intel Xeon)."]}